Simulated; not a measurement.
{"formula": "Ca2Ga2Sn2O9", "space_group": "Pbcn", "property": "orbital make-up of the electronic states", "method": {"name": "r²SCAN, with Löwdin's projections of the states", "program": "our DFT code", "known_error": "In our tests on 61 crystals, our DFT code and VASP agreed within 0.05 eV on a centre and 1 point on a share nine times in ten, but another choice of orbitals often changes a share by 10 to 60% of itself, and typically moves a centre by 0.1 eV, or by 0.3 for an early metal's d and 0.7 for a metal's p."}, "notes": ["Our DFT code projects the states on free atoms' orbitals, made orthogonal by Löwdin's method, and our own script averages over energy, so counts and shares are approximate.", "A shell's centre is the mean energy of the middle 80% of its filled states, over all its element's atoms, and its marks are the means around their 10% and 90% points. Its count includes its share of the bonds, so a formally empty shell has one too.", "What a shell has below the lowest energy that is counted, as in the 2s bands of N, O and F, is left out, so its count can be short.", "Energies are from the valence-band top, and states are counted down to −12 eV, or −17 for Ga 4s and Sn 5s. A shell may have gaps between its marks, so its centre is a mean and needn't be a level. Weight in a distant band can pull a mark far out, and the centre too.", "The shares of the highest filled and the lowest empty state are means over any states that are degenerate with them. Those within 0.3 eV can differ, since a flatter band nearby can outweigh that state.", "The empty d shell of Ca is projected on for the shares, and not for the counts.", "The d shell of Ca is wide enough to take in part of the neighbours' states, so its weight in the filled states can be too high.", "These states are calculated without spin–orbit coupling, which would split Sn 5p.", "The remaining notes are on the crystal's structure and ground state.", "The gap in r²SCAN is typically 20 to 30% too narrow, by our tests."], "caution": "Some of these results are doubtful; see the notes after them.", "structure": {"cell": {"a": 8.975, "b": 5.558, "c": 15.225}, "sites": [["Ca", "8d", 0.0693, 0.1359, 0.1481], ["Ga", "8d", 0.1525, 0.3101, 0.5262], ["Sn", "8d", 0.1557, 0.3636, 0.8324], ["O", "4c", 0, 0.4788, 0.25], ["O", "8d", 0.0237, 0.2143, 0.9251], ["O", "8d", 0.1582, 0.3115, 0.4048], ["O", "8d", 0.1679, 0.0348, 0.7722], ["O", "8d", 0.2232, 0.4159, 0.0768]], "relaxed_in": "r²SCAN", "starting_structure": "a guess, made by putting other elements into another crystal's structure, and relaxing or resizing it with learned potentials"}, "values": {"filled_shells": {"Ga 4s": {"electrons_per_atom": 0.5, "centre_eV": -5.32, "lower_mark_eV": -8.6, "upper_mark_eV": -3.2}, "Ga 4p": {"electrons_per_atom": 0.8, "centre_eV": -3.03, "lower_mark_eV": -4.8, "upper_mark_eV": -1.4}, "Sn 5s": {"electrons_per_atom": 0.7, "centre_eV": -6.03, "lower_mark_eV": -8.3, "upper_mark_eV": -4.2}, "Sn 5p": {"electrons_per_atom": 0.9, "centre_eV": -3.35, "lower_mark_eV": -4.6, "upper_mark_eV": -1.8}, "O 2p": {"electrons_per_atom": 5.1, "centre_eV": -1.82, "lower_mark_eV": -4.7, "upper_mark_eV": -0.4}}, "shares_within_0.3_eV_of_the_valence_band_top_percent": {"O 2p": 96, "Ca 3d": 1, "the rest": 2}, "shares_within_0.3_eV_of_the_conduction_band_bottom_percent": {"Sn 5s": 25, "O 2p": 16, "Ga 4s": 9, "Ga 4p": 2, "Ca 3d": 1, "Sn 5p": 1, "the rest": 47}, "shares_of_the_highest_filled_state_percent": {"O 2p": 97, "the rest": 2}, "shares_of_the_lowest_empty_state_percent": {"Sn 5s": 24, "O 2p": 13, "Ga 4s": 9, "Ga 4p": 1, "Ca 3d": 1, "the rest": 52}}, "ground_state": {"method": "r²SCAN", "program": "our DFT code", "energy_above_hull_meV_per_atom": 0, "magnetic_order": "none"}, "notes_on_the_results": {"notes": ["The rest of the states lies in shells that aren't named, such as most elements' outer s, or in no orbital, as between the atoms. At the conduction-band bottom it is so large that the named shells are a poor description. Most metals' empty p shells aren't projected on, so their neighbours' counts and shares take in part of that weight."]}, "run_times": {"this_property": ["Our DFT code, r²SCAN single point with density of states, 2 runs (60 atoms, 45 k-points, 280-point k-mesh for the density of states): 2.1 to 6.0 min each on 16 vCPUs.", "Of these, the runs added for the analysis of the shells (methods run: r²SCAN) used 34 vCPU-minutes.", "Of these, the runs added for the analysis of the band edges (methods run: r²SCAN) used 96 vCPU-minutes.", "A calculation may also rest on runs that weren't added for it."]}}